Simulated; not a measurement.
{"series": "Defects on a site of Ga in In0.5Ga0.5As ordered in (001) planes, at the charge 0", "what_changes": "the guest", "about": "These values are gathered from the members' own records, and the series may have further members that aren't given here. A pair of members is compared in the methods that have both. The methods disagree on it if two put it in opposite orders, each by more than any stated margin, and it's otherwise too close to tell if one is within that margin. Signs are counted likewise. A percentage is null where the mean size is within the margin. Agreement between methods doesn't show that they're right.", "quantities": [{"quantity": "the relaxation volume, in Å³", "methods_and_checks": ["Plane-wave PAW DFT, from supercells' stresses, with each method on its own lattice. Against measurements, and as a share of their mean size, HSE06 missed the volumes of 12 dopants in Si, Ge, GaAs and diamond by 20% on average, the pressure shifts of 16 levels in Si, Ge, GaAs and InP by 19%, and the traceless dipoles of 6 defects in Si and diamond by 26%, with every clear sign right. Most of those levels' shifts are largely the band's own. No other host was checked, and so no oxide or nitride."], "members": [{"member": "Ag on a site of Ga", "HSE06": 4.7, "DD-r²SCAN": 4.7, "r²SCAN": 4.7}, {"member": "As on a site of Ga", "HSE06": 11.7, "DD-r²SCAN": 12.2, "r²SCAN": 12.3}, {"member": "Au on a site of Ga", "HSE06": 2.3, "DD-r²SCAN": 2.7, "r²SCAN": 2.9}, {"member": "Cr on a site of Ga", "HSE06": 0.4, "DD-r²SCAN": 0.3, "r²SCAN": -0.4}, {"member": "Fe on a site of Ga", "HSE06": -0.9, "DD-r²SCAN": -1.1, "r²SCAN": -1.8}, {"member": "Ir on a site of Ga", "HSE06": -3.7, "DD-r²SCAN": -3.0, "r²SCAN": -2.8}, {"member": "Nb on a site of Ga", "HSE06": 7.6, "DD-r²SCAN": 8.2, "r²SCAN": 7.9}, {"member": "Pd on a site of Ga", "HSE06": -3.1, "DD-r²SCAN": -2.4, "r²SCAN": -2.2}, {"member": "Pt on a site of Ga", "HSE06": -3.3, "DD-r²SCAN": -2.6, "r²SCAN": -2.4}, {"member": "Re on a site of Ga", "HSE06": -2.2, "DD-r²SCAN": -1.5, "r²SCAN": -1.4}, {"member": "Rh on a site of Ga", "HSE06": -4.1, "DD-r²SCAN": -3.3, "r²SCAN": -3.3}, {"member": "Ru on a site of Ga", "HSE06": -4.9, "DD-r²SCAN": -4.0, "r²SCAN": -3.9}, {"member": "Sc on a site of Ga", "HSE06": 11.4, "DD-r²SCAN": 11.6, "r²SCAN": 11.4}, {"member": "Tc on a site of Ga", "HSE06": -3.2, "DD-r²SCAN": -2.4, "r²SCAN": -2.4}, {"member": "Ti on a site of Ga", "HSE06": 5.0, "DD-r²SCAN": 5.2, "r²SCAN": 4.8}, {"member": "Y on a site of Ga", "HSE06": 21.1, "DD-r²SCAN": 21.4, "r²SCAN": 21.3}, {"member": "vanadium on a site of Ga", "HSE06": 1.3, "DD-r²SCAN": 1.5, "r²SCAN": 0.9}], "agreement": {"margin": 0.7, "all methods": {"on_each_member's_sign": {"agree": 16, "disagree": 0, "too_close_to_tell": 1}, "on_each_pair's_order": {"agree": 121, "disagree": 0, "too_close_to_tell": 15}}, "DD-r²SCAN against HSE06": {"on_each_member's_sign": {"agree": 16, "disagree": 0, "too_close_to_tell": 1}, "on_each_pair's_order": {"agree": 124, "disagree": 0, "too_close_to_tell": 12}, "mean_difference": 0.435, "mean_absolute_difference_as_percent_of_the_mean_size": 8.8, "mean_absolute_difference_in_changes_between_members_as_percent_of_their_mean_size": 5.1}, "r²SCAN against HSE06": {"on_each_member's_sign": {"agree": 16, "disagree": 0, "too_close_to_tell": 1}, "on_each_pair's_order": {"agree": 122, "disagree": 0, "too_close_to_tell": 14}, "mean_difference": 0.324, "mean_absolute_difference_as_percent_of_the_mean_size": 11.1, "mean_absolute_difference_in_changes_between_members_as_percent_of_their_mean_size": 8.9}}}]}